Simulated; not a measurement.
{"reaction": "ZrCl4 + Zn(C2H5)2 → Zr(C2H5)Cl3 + Zn(C2H5)Cl", "what": "Exchange of ligands in the gas: Cl on Zr changes places with C2H5 on the Zn of Zn(C2H5)2.", "about": "One reaction of two uncharged molecules in the gas. The first is a precursor for atomic layer or chemical vapour deposition, a fragment of one or the product of its earlier exchanges, and the other a co-reactant, etchant, by-product or radical that it may meet. Such reactions run where doses overlap, and are only analogues of those on a surface. The reaction was listed by rule, so the same pair may react faster in another way, and its molecules may never have been made. Each is taken as a monomer, though some, such as BH3 and many of Al's, dimerise. Formulas show which atoms are joined, and no multiple bonds.", "method": {"program": "PySCF 2.15.1, in Gaussian basis sets with density fitting. Elements beyond Kr have scalar-relativistic core potentials, and lighter ones no relativity.", "search": "The learned potential OrbMol-v2 searched each molecule's shapes, conformers and spins. It sought the path from random guesses with the bonds half made, and by drawing the free molecules together, and followed each saddle down on both sides. Isomers of one complex are taken to interconvert freely.", "structures": "The lowest few forms of each molecule and the lowest path's saddles were relaxed in ωB97X-D3(BJ), in def2-TZVP with def2-SVP on C and H. So were that path's intermediates, and the reactants' complex and the deepest one where the potential binds them by over 34 kJ/mol, in one whole spin. That functional also gave the harmonic vibrations (by finite differences), the dipoles, the Mayer bond orders and the Hirshfeld charges, whose free atoms are spherical, spin-restricted Hartree–Fock ones.", "energies": "Single points on those structures in def2-TZVPD, with no counterpoise correction. ωB97M-V is the main method, and each molecule has the spin that is lowest in it. Open shells are unrestricted, and so is a singlet saddle, pair's complex or molecule with a partly filled d shell, where ωB97X-D3(BJ) finds that lower. Those states were tested for stability only in that functional, from which the others start. The d⁰ molecules of Cr, Ru and Os were tested too, unless a doubt says otherwise, but are taken as open shells only where all four functionals prefer that by 8 kJ/mol or more, since exact exchange favours it. Other singlet molecules are restricted and untested. r²SCAN has no exact exchange, and usually puts barriers too low. Spin–orbit coupling is left out, but for the levels of free O, OH and halogen atoms, which are from separate first-order PBE0 runs in our DFT code.", "CCSD(T)": "On restricted Hartree–Fock orbitals with a frozen core, in def2-TZVPP, plus MP2's change on going to def2-QZVPP. It isn't extrapolated to a complete basis. Transition metals' outer s and p shells, and the d shells of Ga to Br and In to I, are correlated in these valence bases with no counterpoise correction, which overbinds their saddles and complexes (by up to 26 kJ/mol, or 39%, in a few tests in MP2).", "thermal_terms": "Ideal gases at 1 bar, of rigid rotors with unscaled harmonic vibrations, each in one conformer. The entropy of modes under about 100 cm⁻¹ is damped by Grimme's formula. All the methods share these terms.", "rates": "Transition-state theory from the free reactants over each saddle, with Eckart's tunnelling. That is in series with their meeting, as hard spheres 5 Å across, and with the products' parting, by detailed balance with such a meeting (or for a single product, with its falling apart at kT/h). They're forward rates, in the limit of high pressure, with any complex in a steady state. An error of 10 kJ/mol changes one eightfold at 300 °C. The shared entropies' error can be tenfold too, and isn't in the spread."}, "known_errors": ["Against measurements on small molecules, ωB97M-V missed three of our five marks. Its reaction enthalpies are off by 7 kJ/mol on average (8%) in 27 cases with no transition metal, which passed, and by 20 (24%) in 14 with one, which missed. Its 16 rates of abstraction are off threefold on average, which passed. Its 12 other rates are off twentyfold, and their changes between like cases by 106%, which missed. The worst are its only two of transition metals: Ti(NMe2)4 with NH3 is ten million times too slow, for no known reason, and Fe(CO)4 with H2, which changes spin, 20,000 times too fast. Its 20 activation energies are off by 7 kJ/mol (42%), which missed. In that order CCSD(T), which lacks that Ti case, is off by 6%, 16%, elevenfold, eightfold and 21%. Four more cases have no calculated rate. Nearly all the rates are of silanes and germanes, and none is of Mo, W, Ru, Rh or Ir, nor of an exchange between centres, a silylation, an addition to an oxo or a transfer of O.", "In 47 random cases with a rate, most of them small, a separate search from other random starts gave one over ten times higher in 1 (2%), by 300,000 times, and over ten times lower in 2.", "DFT refines only the potential's lowest saddle for a stage, unless that fails. "], "molecules": {"ZrCl4": {"spin": "singlet", "reacting_bonds": ["Zr–Cl 2.31 Å, order 1.12"], "charges_e": ["Zr +0.63"], "dipole_D": 0.01, "symmetry_number": 12}, "Zn(C2H5)2": {"spin": "singlet", "reacting_bonds": ["Zn–C 1.96 Å, order 0.97"], "charges_e": ["Zn +0.48"], "dipole_D": 0.13, "symmetry_number": 2}, "Zr(C2H5)Cl3": {"spin": "singlet", "reacting_bonds": ["Zr–C 2.15 Å, order 1.04"], "charges_e": ["Zr +0.61"], "dipole_D": 2.81, "symmetry_number": 1}, "Zn(C2H5)Cl": {"spin": "singlet", "reacting_bonds": ["Zn–Cl 2.11 Å, order 1.02"], "charges_e": ["Zn +0.50"], "dipole_D": 2.61, "symmetry_number": 1}}, "reaction_enthalpy_at_298_K_kJ_mol": {"ωB97M-V": 16.1, "PW6B95-D3(BJ)": 17.0, "PBE0-D3(BJ)": 17.9, "r²SCAN-D4": 21.5, "CCSD(T)": 22.8, "range": "6.7 kJ/mol, 35% of their mean size", "signs": "agree"}, "of_which_zero_point_kJ_mol": -1.9, "reaction_entropy_at_298_K_J_mol_K": 15.2, "ωB97M-V_reaction_free_energy_at_1_bar_kJ_mol": {"100 °C": 10.4, "200 °C": 8.7, "300 °C": 7.0, "400 °C": 5.2}, "paths": [{"whole_spin": "singlet", "tries": 176, "path": "The lowest found. A lower one may exist.", "stages": [{"saddle_between": "the reactants' complex and the products' complex, by descents in DFT", "imaginary_mode_cm-1": "26i", "enthalpy_over_the_free_reactants_at_298_K_kJ_mol": {"ωB97M-V": -20.5, "PW6B95-D3(BJ)": -24.5, "PBE0-D3(BJ)": -20.4, "r²SCAN-D4": -17.8, "range": "6.7 kJ/mol, 32% of their mean size", "signs": "agree"}, "of_which_zero_point_kJ_mol": 3.5, "entropy_at_298_K_J_mol_K": -184.4, "parting": ["Zr–Cl 2.50 Å, order 0.72", "Zn–C 2.13 Å, order 0.55"], "forming": ["Zr–C 2.41 Å, order 0.54", "Zn–Cl 2.43 Å, order 0.43"], "other_bonds_between_the_two": ["Zr–H 2.30 Å, order 0.13"], "charge_on_the_first_reactants_atoms_e": -0.12, "structure_Å": "Zr 0.00 0.00 0.00; Cl 0.50 -1.65 -1.60; Cl 1.83 1.45 0.08; Cl -1.51 1.50 1.31; Cl -0.12 -1.48 1.82; Zn -0.56 2.77 -0.52; C -1.18 1.15 -1.75; H -2.11 1.77 -1.75; H -1.65 0.15 -1.60; C -0.52 1.22 -3.14; H 0.44 0.69 -3.17; H -0.33 2.27 -3.41; H -1.16 0.79 -3.93; C -0.20 4.69 -0.70; H -0.22 5.14 0.30; H -1.03 5.15 -1.26; C 1.13 5.00 -1.40; H 1.99 4.57 -0.85; H 1.32 6.08 -1.48; H 1.18 4.58 -2.42"}], "lowest_complexes_found": [{"what": "the products' complex", "enthalpy_over_the_free_reactants_at_298_K_kJ_mol": {"ωB97M-V": -60.8, "PW6B95-D3(BJ)": -58.6, "PBE0-D3(BJ)": -56.4, "r²SCAN-D4": -51.4, "range": "9.4 kJ/mol, 17% of their mean size", "signs": "agree"}, "entropy_at_298_K_J_mol_K": -164.1, "parting": ["Zr–Cl 2.60 Å, order 0.57", "Zn–C 4.87 Å, order 0.00"], "forming": ["Zr–C 2.17 Å, order 1.04", "Zn–Cl 2.30 Å, order 0.53"], "other_bonds_between_the_two": ["Zr–C 2.66 Å, order 0.20", "Zr–H 2.31 Å, order 0.15", "Cl–Zn 2.34 Å, order 0.48"], "charge_on_the_first_reactants_atoms_e": -0.21}, {"what": "the reactants' complex", "enthalpy_over_the_free_reactants_at_298_K_kJ_mol": {"ωB97M-V": -26.1, "PW6B95-D3(BJ)": -32.1, "PBE0-D3(BJ)": -26.3, "r²SCAN-D4": -24.2, "range": "7.9 kJ/mol, 29% of their mean size", "signs": "agree"}, "entropy_at_298_K_J_mol_K": -170.8, "parting": ["Zr–Cl 2.39 Å, order 0.94", "Zn–C 2.05 Å, order 0.68"], "forming": ["Zr–C 2.51 Å, order 0.38", "Zn–Cl 2.72 Å, order 0.18"], "other_bonds_between_the_two": ["Cl–Zn 2.77 Å, order 0.15"], "charge_on_the_first_reactants_atoms_e": -0.13}]}], "rates": {"°C": [100, 200, 300, 400], "log10_rate_constant_cm3_per_molecule_and_s": {"ωB97M-V": [-13.2, -13.7, -13.9, -14.1], "PW6B95-D3(BJ)": [-12.7, -13.2, -13.6, -13.8], "PBE0-D3(BJ)": [-13.2, -13.7, -14.0, -14.1], "r²SCAN-D4": [-13.6, -14.0, -14.2, -14.3], "range": [0.9, 0.8, 0.6, 0.5]}, "ωB97M-V_log10_chance_per_collision": [-3.6, -4.1, -4.4, -4.6], "ωB97M-V_limited_at_300_°C_by": "a saddle", "ωB97M-V_tunnelling_factor_at_the_highest_saddle": [1.0, 1.0, 1.0, 1.0]}, "doubts": ["Some of these results are doubtful; see the notes after them."], "notes_on_the_results": {"doubts": ["Its highest saddle lies below the free reactants in electronic energy, where transition-state theory overstates the rate. No barrier was sought on the way into the complex before it."]}, "run_times": ["search over shapes, conformers and spins, with the learned potential OrbMol-v2, 4 runs (5 to 15 atoms): 13 to 30 s each on 4 vCPUs (AMD EPYC, Intel Xeon).", "ωB97X-D3(BJ) relaxations and vibrations, and single points in four functionals, in PySCF, 3 runs (5 to 15 atoms): 164 to 740 s each on 8 vCPUs (AMD EPYC).", "ωB97X-D3(BJ) relaxations and vibrations, and single points in four functionals, in PySCF (9 atoms): 205 s on 4 vCPUs (AMD EPYC).", "search for a reaction's path, with the learned potential OrbMol-v2, 2 runs (20 atoms): 700 to 805 s each on 16 vCPUs (AMD EPYC).", "ωB97X-D3(BJ) saddle search and vibrations, and single points in four functionals, in PySCF (20 atoms): 7,675 s on 16 vCPUs (Intel Xeon).", "ωB97X-D3(BJ) relaxation of a complex, its vibrations, and single points in four functionals, in PySCF, 2 runs (20 atoms): 2,333 to 2,491 s each on 16 vCPUs (AMD EPYC, Intel Xeon).", "CCSD(T) in a triple-zeta basis, and MP2 in that and a quadruple-zeta one, in PySCF, 2 runs (5 to 9 atoms): 273 to 350 s each on 8 vCPUs (AMD EPYC).", "CCSD(T) in a triple-zeta basis, and MP2 in that and a quadruple-zeta one, in PySCF, 2 runs (11 to 15 atoms): 1,506 to 1,568 s each on 16 vCPUs (AMD EPYC, Intel Xeon)."]}